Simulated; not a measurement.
{"film": "amorphous In–Ga oxide (In:Ga = 3:1)", "defect": "one F in place of an O", "series": "F atoms in place of O in amorphous In–Ga oxide (In:Ga = 3:1), from site to site", "method": "Plane-wave PAW DFT in our DFT code, at the one k-point (¼, ¼, ¼) and at the film's own fixed lattice. r²SCAN found the structures, with the middle of a smooth cutoff at 330 eV in the searches and then at 540 eV. HSE06, DD-PBE0 and HISS are single points at those structures, at 510 eV. DD-PBE0 has 1/ε∞ = 0.255 of exact exchange, by the film's calculated ε∞, and HISS is a double range-separated hybrid. An even number of electrons was relaxed without spin, and then tested for a lower magnetic state in r²SCAN, but not in the hybrids. \"HSE06, relaxed\" is no single point, but has each structure converged again in HSE06. At each charge DFT relaxed starting structures about the site. Where a first round of those gave a form of the wanted sort, with an even number of electrons, a learned potential proposed more. The lowest form of that sort was taken, which needn't be the lowest in the cell. Where hops were searched, it then settled, step by step, into any lower minimum that it reaches with its charge kept, either over less than 0.2 eV or, if that minimum is no hop away, by a way no higher than its lowest hop. The film wasn't annealed about it. At +1 it's the ion F⁻ at the chosen O's site, or within 2.5 Å of it. At −1, r²SCAN searched for a form that traps two further electrons on metals, of which one lies within 4.2 Å of that site or of the ion. Where there is none, or the level (+1/−1) lies over the conduction edge, it's a shallow donor as far as this search shows, and any such trap is at most metastable. Its starts had the ion at or beside its site, so that form and level are for an ion that has had no time to diffuse away. Parting into a neutral vacancy and a distant ion is often lower, and is estimated apart, where both were calculated. That adds the vacancy's formation energy to that of the added ion that is its cell's lowest in r²SCAN, with no interaction or barrier. Charge 0 wasn't searched, since all three traps of one electron that we tested gave it to the band in a larger cell. A hop moves the defect by over 1.5 Å, or changes which anions are bonded to each other. It keeps its charge all the way, and in r²SCAN has a barrier back of at least 0.15 eV. Ways on which the charge leaves for a band weren't aimed at, and don't count. A move of under 2.5 Å counts only if the ion both loses a metal and gains one. Changing places with an O was hardly searched. A hop may only cross the void that it's in, and leaving that can take several times as much, so the lowest doesn't show how mobile it is. Its hops were aimed at places between the film's atoms. Most leave its own site vacant, though an O may move in. Those by way of a second vacancy, which may be far lower, weren't searched. A hop's barrier is r²SCAN's highest saddle over the start, with no zero-point energy or correction for images. Where it has several, those within 0.1 eV of that one were tested too, and some lower ones, as where its prefactor is large. Its rate adds the waiting time over any of them that lengthens the wait by a quarter or more in some method. An untested one may still be the slowest. A rate is along that one way, and counts no time in any minimum but the start. A hop's end may fall further. A single hop may be undone, so these aren't the activation energies of diffusion. Climbing-image nudged elastic bands (NEBs) ran towards the likeliest neighbouring minima. A saddle was sought at each hump, and any that converged was relaxed down both sides, until saddles, or NEBs with no hump, joined the two ends, or a few rounds had run. The lowest hops found are given, with each sort of end in turn. Rates are from harmonic transition-state theory with quantum modes and no thermal expansion, times Skodje and Truhlar's tunnelling factor for a parabolic barrier. A prefactor is one saddle's rate divided by exp(−barrier/kT), so it includes the zero-point energy, which the barrier leaves out. Every method's rate has r²SCAN's prefactor, in which any other mode within 15 cm⁻¹ of zero counts as 15. The modes are the whole cell's, at the lower cutoff. Structures and charges are r²SCAN's. A way that was still unjoined after a few rounds of NEBs was dropped, unless those put it under every joined hop, in which case more were run. In, Ga and Zn count as bonded to O, F or N within 2.65, 2.35 and 2.5 Å, and to Cl within 0.35 more. Two anions are bonded within 2.1 Å, or 2.3 with Cl. A metal's count of O leaves out an added O₂. Its bond to O is broken or made if it passes that length by 0.15 Å on both sides.", "film's_making": "The film is modelled by 8 cubic, periodic and stoichiometric cells of 180 atoms, with no surface and no hydrogen of their own. A learned potential cooled each from a melt, at 10 K/ps from 1,900 to 700 K, at no pressure. r²SCAN relaxed the cells to zero pressure, though a cube keeps a shear stress of about 1 GPa, and aged them: it put a vacancy (neutral, and +2) or a proton at each O, or a hydride beside each metal atom, relaxed, undid that and relaxed again, and kept any form that was over 0.04 eV lower with no O–O or metal–metal bond. A wider search can still find lower ones. A sputtered or ALD film isn't made so, and its structure may differ.", "known_errors": "At 14 sites of seven such defects in two compositions, r²SCAN's search was repeated with about twice the starts and paths. Two, of F and Cl in an O's place, found lower starts and hadn't ended. Of the others' 14 lowest barriers, eight stayed within 0.05 eV, and six fell, by 3 to 23%, so a lower hop is often missed. Converged again in cells four times as large, in r²SCAN at the lower cutoff, 13 barriers moved by 0.06 eV (root mean square; 4% of their mean), and one of them by about 20%. Another, which moves 26 atoms, didn't converge there. At the same structures, 94 r²SCAN barriers, none of them O₂'s, differed in VASP by 0.05 eV (root mean square; 4% of their mean), and the oxide ion's by 9%. Against the RPA at the same structures, 131 barriers of F, Cl, N₂ and the oxide ion differed by 8% in r²SCAN, 4% in HSE06, 5% in DD-PBE0 and 14% in HISS (root mean squares, over their mean of 1.3 eV). These defects' prefactors weren't tested, and nor was the harmonic approximation.", "lab_check": "We know of no measured barrier or rate that is surely this defect's, so these values are unchecked.", "cell": {"atoms": "In54 Ga18 O108", "side_Å": 13.28, "film's_density_g/cm³": 6.51}, "site": "cell 6, site 169 (In3), an O that was chosen at random, apart from its cell's others", "charges": [{"charge": "+1", "start": {"it_is": "a fluoride ion", "its_anions": [{"atom": "F", "its_metals_(and_how_many_O_each_has)": "In at 2.21 Å (5 O), In at 2.27 Å (5 O)", "Bader_charge_e": -0.81}]}, "search": "18 relaxations at neighbouring places, 14 NEBs and 7 saddles, some of which may be the same", "hops": [{"hop": "F moves to another place", "its_move_Å": 3.52, "its_metals": {"kept": "none", "lost": "In2", "gained": "InGa"}, "from_its_site_at_the_start_and_the_end_Å": [0.3, 3.6], "an_O_ends_within_1_Å_of_where_it_was": false, "saddles_on_the_way": 1, "film's_change": {"furthest_move": "F by 3.52 Å", "move_over_0.5_Å": "1 F and 1 O", "bonds_broken": "1 In–O"}, "saddle": {"its_unstable_mode_moves_most": "F", "its_anions": [{"atom": "F", "its_metals_(and_how_many_O_each_has)": "Ga at 1.93 Å (4 O), In at 2.19 Å (5 O)", "Bader_charge_e": -0.81}], "atoms_within_3.5_Å_of_the_moving_F_xyz": "F 0.00 0.00 0.00; Ga 1.51 -1.18 0.16; In -2.05 0.72 -0.27; O 0.43 -2.11 -1.12; O -0.56 2.37 -0.11; O 2.00 0.29 1.36; In 1.41 2.18 0.65; O -1.92 0.88 1.91; O -1.64 0.40 -2.46; In 0.14 -1.05 -2.91; O -2.76 -1.31 -0.51; In 0.83 0.35 3.26; O 1.81 -2.48 1.42; O 3.09 -1.14 -0.91", "imaginary_wavenumber_cm⁻¹": 109}, "end": {"it_is": "a fluoride ion", "its_anions": [{"atom": "F", "its_metals_(and_how_many_O_each_has)": "Ga at 2.02 Å (4 O), In at 2.25 Å (5 O)", "Bader_charge_e": -0.82}]}, "end_over_the_start_eV": {"r²SCAN": 2.19, "HSE06": 2.21, "DD-PBE0": 2.22, "HISS": 2.34, "HSE06, relaxed": 2.2}, "barrier_eV": {"r²SCAN": 2.43, "HSE06": 2.42, "DD-PBE0": 2.43, "HISS": 2.53, "HSE06, relaxed": 2.42}, "barrier's_range_across_methods": {"eV": 0.11, "percent_of_their_mean": 5}, "zero-point_change_eV": 0.02, "rates": {"100 °C": {"prefactor_THz": 0.78, "log10_of_the_rate_per_second": {"r²SCAN": -20.9, "HSE06": -20.8, "DD-PBE0": -20.9, "HISS": -22.3, "HSE06, relaxed": -20.8}, "range_in_decades": 1.5}, "250 °C": {"prefactor_THz": 0.85, "log10_of_the_rate_per_second": {"r²SCAN": -11.5, "HSE06": -11.4, "DD-PBE0": -11.5, "HISS": -12.4, "HSE06, relaxed": -11.4}, "range_in_decades": 1.1}, "400 °C": {"prefactor_THz": 0.88, "log10_of_the_rate_per_second": {"r²SCAN": -6.2, "HSE06": -6.2, "DD-PBE0": -6.2, "HISS": -7.0, "HSE06, relaxed": -6.2}, "range_in_decades": 0.8}}}], "barriers_of_the_other_hops_that_were_found,_in_r²SCAN_at_the_lower_cutoff_eV": [2.89, 3.24, 3.59]}], "note_on_the_runs": "A run of rough relaxations has up to four, with the time of all and the steps of the longest.", "run_times": ["rough r²SCAN relaxations of a search, in our DFT code, 5 runs (180 atoms): 296 to 912 s each on 4 vCPUs (AMD EPYC).", "rough r²SCAN bands, with their saddles and descents, in our DFT code, 14 runs (180 atoms): 314 to 7,065 s each on 4 vCPUs (AMD EPYC, Intel Xeon).", "r²SCAN saddle search and single point, in our DFT code (180 atoms): 350 s on 8 vCPUs (Intel Xeon).", "single points in HSE06, DD-PBE0, HISS, with the search for lower states, in our DFT code, 2 runs (180 atoms): 40 to 44 s each on one H100.", "HSE06 saddle search and single point, in our DFT code (180 atoms): 32 s on one H100.", "r²SCAN relaxation and single point, in our DFT code (180 atoms): 253 s on 8 vCPUs (AMD EPYC).", "HSE06 relaxation and single point, in our DFT code (180 atoms): 32 s on one H100.", "the whole cell's rough r²SCAN force constants, by finite differences, in our DFT code, 2 runs (180 atoms): 230 to 236 s each on one H100."]}